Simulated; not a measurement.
{"material": "Pnma Sr₃SiO(010) on Pca2₁ ZrO₂(100)", "family": "junctions of semiconductors and insulators", "design": {"substrate": "ZrO2 Pca2_1", "film": "Sr3SiO", "fit": 1}, "method": "One abrupt interface between two stoichiometric slabs in vacuum, at 0 K, with the film strained to the substrate. Indices are on the axes of each space group's standard setting. Each crystal was relaxed beforehand in r²SCAN+rVV10 in VASP. The learned potential PET-MAD ranked its faces and endings, and with D3 chose the arrangement, and but for magnetic metals and some other magnets set the film's thinning and inner displacements and each slab's far face, which DFT holds as they are. r²SCAN+rVV10 in our DFT code (PAW, 480 eV, dipole correction) relaxed up to 6 Å on each side of the interface, and the same atoms of each slab alone, for up to three pairs of endings. The values are those of the pair with the highest work of separation less the cost of its two cuts, which is the potential's less what the bare slabs gain in DFT. Band edges are those of the unstrained bulk crystals in HSE06, plus any spin–orbit shift from r²SCAN in VASP, lined up by the atoms' potentials in each slab's middle, and followed to the interface along any field there.", "check_against_measurements": {"summary": "The valence offsets were compared with published measurements on 103 pairs, whatever face was measured, and the conduction offsets on 40, many of them derived from measured gaps. They were 0.91 and 0.93 eV off (root mean square). Half of the valence offsets were within 0.38 eV, but 19 missed by over 1 eV, and the worst by 3.9 eV. Sorted afterwards, those with a face that is said to be made neutral by a partly filled plane, or with a warning of a field, did no better than predicting no change, and those with a gap of over 6 eV were about 1.2 eV off. The work and the dipole are unchecked. About a fifth of the library was added after this comparison: most of its magnets, ordered alloys and semimetals, every crystal of over 24 atoms, and those with Pr, Nd or a noble gas.", "properties": {"valence offset": {"bar": "missed, with a mean error in a change of 0.92 eV, against a bar of 0.35 and 1.76 for predicting no change", "least_change_taken_as_resolved": "0.95 eV"}, "conduction offset": {"bar": "missed, with a mean error in a change of 0.70 eV, against a bar of 0.35 and 1.42 for predicting no change", "least_change_taken_as_resolved": "0.95 eV"}}}, "warnings": ["Nothing tests how far the two crystals would react in time, or whether this interface could be grown. Other faces, endings or oxygen contents can give very different values."], "caution": "Some of these results are doubtful; see the notes after them.", "substrate": {"formula": "ZrO2", "space_group": "Pca2_1", "lattice_lengths_A": [5.272, 5.064, 5.085], "face": "(100)", "cells_in_the_ending": 1, "outer_planes_before_relaxing": "O, O at 0.5 Å, Zr at 1.1 Å, Zr at 1.4 Å (the cut goes through a plane of O₂, and leaves it partly filled, with O)", "on_the_relaxed_bare_face": "each element's outermost atom lies at a depth of 0.0 Å for O and 0.9 Å for Zr", "hse06_gap_eV": 5.5, "r2scan_rvv10_gap_without_spin_orbit_coupling_eV": 4.39, "spin_orbit_coupling_included": true, "bare_ionisation_energy_eV": 8.52, "bare_electron_affinity_eV": 3.02}, "film": {"formula": "Sr3SiO", "space_group": "Pnma", "lattice_lengths_A": [7.107, 10.057, 7.12], "face": "(010)", "cells_in_the_ending": 1, "outer_planes_before_relaxing": "Sr₂O, Sr₂Si₂ at 2.5 Å (the cut goes through a plane of Sr₄O₂, and leaves it partly filled, with Sr₂O)", "on_the_relaxed_bare_face": "each element's outermost atom lies at a depth of 0.0 Å for O, 0.2 Å for Sr and 2.3 Å for Si", "note": "The lattice lengths are the unstrained crystal's, and the bare levels the strained film's.", "hse06_gap_eV": 0.68, "r2scan_rvv10_gap_without_spin_orbit_coupling_eV": 0.47, "spin_orbit_coupling_included": true, "bare_ionisation_energy_eV": 2.29, "bare_electron_affinity_eV": 1.61}, "fit": "1 cell of Sr₃SiO(010) on 2 of ZrO₂(100), with [100] along [011], in 51.5 Å² and 134 atoms; the film is strained by +1.1% and +0.7% in the plane and −0.3% along its normal", "values": {"valence_offset_eV": 5.04, "conduction_offset_eV": 0.22, "work_of_separation_J_per_m2": 1.63, "shortest_distance_across_A": 1.93, "interface_dipole_eV": -1.19, "alignment": "staggered (type II), with the lower conduction edge in ZrO₂ and the higher valence edge in Sr₃SiO"}, "standard_errors": {"valence_offset_eV": 0.2, "conduction_offset_eV": 0.2, "interface_dipole_eV": 0.2}, "definitions": {"valence_offset_eV": "The film's valence edge less the substrate's.", "conduction_offset_eV": "The film's conduction edge less the substrate's.", "work_of_separation_J_per_m2": "The energy to part the interface into two relaxed slabs, with the film still strained.", "shortest_distance_across_A": "The shortest distance between an atom of the substrate and one of the film.", "interface_dipole_eV": "How far joining raises the film's levels against the substrate's, from where a common vacuum level puts them.", "standard_errors": "Rough allowances for tied endings, a field in a slab, charge in r²SCAN's bands or a semimetal's gap on the k-mesh. They aren't statistical, and leave out the method's own error."}, "search": ["the learned potential PET-MAD, with D3's dispersion, relaxed 32 placings, and has a work of separation of 1.88 J/m² for this one", "ZrO₂ ends, before relaxing and in one cell of its face, in O, O at 0.5 Å, Zr at 1.1 Å, Zr at 1.4 Å (the cut goes through a plane of O₂, and leaves it partly filled, with O)", "Sr₃SiO ends, before relaxing and in one cell of its face, in Sr₂O, Sr₂Si₂ at 2.5 Å (the cut goes through a plane of Sr₄O₂, and leaves it partly filled, with Sr₂O)"], "other_endings": [], "bonding": "shortest distance across 1.93 Å (O–Zr, the film's atom first); contacts within 1.17 times their covalent radii and 0.7 Å of both atoms' shortest: O–Zr 1.9 per nm² at 1.93 Å, Sr–O 9.7 per nm² at 2.44–2.71 Å", "structure": {"cell_A": [[5.064, 5.085, 0.0], [-5.064, 5.085, 0.0], [0.0, 0.0, 57.6]], "symbols": "O O Zr Zr O O O O Zr Zr O O O O Zr Zr O O O O Zr Zr O O O O Zr Zr O O O O Zr Zr O O O O Zr Zr O O O O Zr Zr O O O O Zr Zr O O O O Zr Zr O O O O Zr Zr O O O O Zr Zr O O O O Zr Zr O O O O Zr Zr O O O Sr Sr Sr Sr Si Si Sr Sr O O Sr Sr Sr Sr Si Si Sr Sr O O Sr Sr Sr Sr Si Si Sr Sr O O Sr Sr Sr Sr Si Si Sr Sr O O Sr Sr Sr Sr Si Si Sr Sr O", "substrate_atoms": 84, "positions_from_the_learned_potential_A": [[0.03, 8.92, 6.78], [-2.56, 6.23, 6.97], [1.22, 2.55, 7.73], [-1.23, 5.04, 7.89], [2.74, 3.48, 8.59], [0.1, 1.27, 8.85], [0.11, 3.8, 9.38], [-2.3, 5.95, 9.71], [-1.21, 7.63, 10.33], [-3.87, 5.06, 10.62], [2.21, 3.31, 11.21], [-0.18, 6.35, 11.63], [-0.18, 8.89, 11.95], [-2.89, 5.79, 12.42], [1.18, 2.55, 12.96], [-1.18, 5.09, 13.28], [2.89, 3.25, 13.82], [0.19, 1.27, 14.35], [0.19, 3.81, 14.53], [-2.17, 5.79, 15.06], [-1.18, 7.64, 15.6], [-3.88, 5.09, 15.92], [2.17, 3.25, 16.46], [-0.19, 6.36, 16.98], [-0.19, 8.9, 17.17], [-2.89, 5.79, 17.7], [1.18, 2.55, 18.23], [-1.18, 5.09, 18.56], [2.89, 3.25, 19.09], [0.18, 1.27, 19.68], [0.21, 3.82, 19.79], [-2.23, 5.82, 20.39], [-1.2, 7.63, 20.84], [-3.89, 5.08, 21.26], [2.26, 3.41, 21.79], [-0.21, 6.33, 22.18], [-0.16, 8.85, 22.6], [-2.89, 5.92, 23.11], [1.22, 2.64, 23.4], [-1.18, 4.94, 23.73], [2.71, 3.43, 24.5], [-0.01, 3.5, 24.81], [0.03, 3.84, 6.78], [2.51, 6.23, 6.97], [1.22, 7.64, 7.73], [3.83, 5.04, 7.89], [-2.32, 3.48, 8.59], [0.1, 6.35, 8.85], [0.11, 8.89, 9.38], [2.77, 5.95, 9.71], [-1.21, 2.54, 10.33], [1.19, 5.06, 10.62], [-2.86, 3.31, 11.21], [-0.18, 1.26, 11.63], [-0.18, 3.8, 11.95], [2.17, 5.79, 12.42], [1.18, 7.64, 12.96], [3.88, 5.09, 13.28], [-2.17, 3.25, 13.82], [0.19, 6.36, 14.35], [0.19, 8.9, 14.53], [2.89, 5.79, 15.06], [-1.18, 2.55, 15.6], [1.18, 5.09, 15.92], [-2.89, 3.25, 16.46], [-0.19, 1.27, 16.98], [-0.19, 3.81, 17.17], [2.17, 5.79, 17.7], [1.18, 7.64, 18.23], [3.88, 5.09, 18.56], [-2.17, 3.25, 19.09], [0.16, 6.37, 19.61], [0.19, 8.9, 19.9], [2.86, 5.83, 20.36], [-1.2, 2.55, 20.83], [1.13, 5.13, 21.1], [-2.84, 3.3, 21.84], [-0.21, 1.27, 22.38], [-0.2, 3.83, 22.3], [2.13, 5.84, 23.04], [1.1, 7.51, 23.55], [3.74, 4.98, 23.77], [-2.72, 3.6, 24.59], [-0.06, 6.27, 24.8], [3.72, 5.64, 50.82], [-1.28, 2.72, 50.57], [1.64, 5.04, 50.63], [-1.39, 5.95, 48.54], [4.65, 4.97, 48.8], [1.42, 7.61, 48.5], [1.25, 2.79, 48.46], [1.52, 5.13, 46.39], [-1.32, 2.86, 46.4], [-1.09, 5.47, 46.07], [4.06, 5.39, 46.01], [-3.6, 5.74, 45.72], [-0.74, 7.99, 45.73], [-0.79, 5.12, 43.54], [3.7, 5.69, 43.54], [1.57, 8.09, 43.54], [1.59, 2.98, 43.54], [-0.78, 7.98, 41.33], [-3.58, 5.7, 41.33], [4.02, 5.44, 41.04], [-1.04, 5.44, 41.04], [-1.3, 2.9, 40.75], [1.49, 5.18, 40.75], [-1.29, 5.76, 38.53], [4.34, 5.18, 38.53], [1.41, 7.87, 38.53], [1.4, 2.82, 38.53], [1.49, 5.18, 36.32], [-1.3, 2.9, 36.32], [-1.04, 5.44, 36.03], [4.02, 5.44, 36.03], [-3.58, 5.7, 35.74], [-0.79, 7.98, 35.73], [-0.79, 5.12, 33.52], [3.7, 5.69, 33.52], [1.57, 8.09, 33.52], [1.59, 2.98, 33.52], [-0.75, 8.0, 31.31], [-3.59, 5.69, 31.27], [4.04, 5.4, 31.08], [-1.08, 5.47, 30.98], [-1.28, 2.86, 30.66], [1.54, 5.14, 30.63], [-1.33, 6.04, 28.48], [4.71, 5.01, 28.07], [1.37, 7.71, 28.73], [1.24, 2.74, 28.65], [1.52, 4.73, 26.24], [-1.55, 2.74, 26.5], [3.92, 5.61, 25.64]], "relaxed_positions_A": [[0.03, 8.92, 6.78], [-2.56, 6.23, 6.97], [1.22, 2.55, 7.73], [-1.23, 5.04, 7.89], [2.74, 3.48, 8.59], [0.1, 1.27, 8.85], [0.11, 3.8, 9.38], [-2.3, 5.95, 9.71], [-1.21, 7.63, 10.33], [-3.87, 5.06, 10.62], [2.21, 3.31, 11.21], [-0.18, 6.35, 11.63], [-0.18, 8.89, 11.95], [-2.89, 5.79, 12.42], [1.18, 2.55, 12.96], [-1.18, 5.09, 13.28], [2.89, 3.25, 13.82], [0.19, 1.27, 14.35], [0.19, 3.81, 14.53], [-2.17, 5.79, 15.06], [-1.18, 7.64, 15.6], [-3.88, 5.09, 15.92], [2.17, 3.25, 16.46], [-0.19, 6.36, 16.98], [-0.19, 8.9, 17.17], [-2.89, 5.79, 17.7], [1.18, 2.55, 18.23], [-1.18, 5.09, 18.56], [2.89, 3.25, 19.09], [0.19, 1.27, 19.63], [0.21, 3.82, 19.77], [-2.2, 5.81, 20.36], [-1.18, 7.63, 20.87], [-3.86, 5.07, 21.29], [2.26, 3.38, 21.76], [-0.2, 6.34, 22.15], [-0.13, 8.86, 22.6], [-2.9, 5.89, 23.09], [1.24, 2.63, 23.44], [-1.19, 4.9, 23.76], [2.75, 3.43, 24.45], [0.02, 3.5, 24.81], [0.03, 3.84, 6.78], [2.51, 6.23, 6.97], [1.22, 7.64, 7.73], [3.83, 5.04, 7.89], [-2.32, 3.48, 8.59], [0.1, 6.35, 8.85], [0.11, 8.89, 9.38], [2.77, 5.95, 9.71], [-1.21, 2.54, 10.33], [1.19, 5.06, 10.62], [-2.86, 3.31, 11.21], [-0.18, 1.26, 11.63], [-0.18, 3.8, 11.95], [2.17, 5.79, 12.42], [1.18, 7.64, 12.96], [3.88, 5.09, 13.28], [-2.17, 3.25, 13.82], [0.19, 6.36, 14.35], [0.19, 8.9, 14.53], [2.89, 5.79, 15.06], [-1.18, 2.55, 15.6], [1.18, 5.09, 15.92], [-2.89, 3.25, 16.46], [-0.19, 1.27, 16.98], [-0.19, 3.81, 17.17], [2.17, 5.79, 17.7], [1.18, 7.64, 18.23], [3.88, 5.09, 18.56], [-2.17, 3.25, 19.09], [0.17, 6.36, 19.58], [0.2, 8.9, 19.87], [2.88, 5.82, 20.33], [-1.18, 2.54, 20.86], [1.15, 5.13, 21.12], [-2.82, 3.3, 21.81], [-0.21, 1.27, 22.32], [-0.18, 3.83, 22.3], [2.12, 5.84, 23.0], [1.08, 7.49, 23.61], [3.75, 5.02, 23.79], [-2.68, 3.57, 24.56], [-0.07, 6.25, 24.78], [3.74, 5.57, 50.78], [-1.25, 2.66, 50.53], [1.66, 4.98, 50.6], [-1.37, 5.89, 48.5], [4.68, 4.9, 48.76], [1.44, 7.54, 48.47], [1.27, 2.73, 48.43], [1.55, 5.07, 46.35], [-1.3, 2.79, 46.37], [-1.07, 5.4, 46.04], [4.08, 5.32, 45.98], [-3.57, 5.67, 45.69], [-0.71, 7.93, 45.69], [-0.77, 5.05, 43.51], [3.73, 5.63, 43.51], [1.59, 8.03, 43.51], [1.62, 2.91, 43.51], [-0.76, 7.92, 41.29], [-3.55, 5.64, 41.29], [4.05, 5.37, 41.0], [-1.02, 5.37, 41.0], [-1.28, 2.83, 40.71], [1.52, 5.11, 40.71], [-1.27, 5.69, 38.5], [4.37, 5.12, 38.5], [1.44, 7.81, 38.5], [1.42, 2.75, 38.5], [1.52, 5.11, 36.28], [-1.28, 2.83, 36.28], [-1.02, 5.37, 35.99], [4.05, 5.37, 35.99], [-3.55, 5.64, 35.7], [-0.76, 7.92, 35.7], [-0.77, 5.05, 33.48], [3.73, 5.63, 33.49], [1.59, 8.03, 33.48], [1.62, 2.91, 33.49], [-0.76, 7.93, 31.33], [-3.57, 5.62, 31.3], [4.08, 5.33, 30.96], [-1.07, 5.41, 30.95], [-1.26, 2.82, 30.67], [1.55, 5.11, 30.64], [-1.34, 5.96, 28.51], [4.64, 4.96, 28.29], [1.39, 7.63, 28.68], [1.24, 2.72, 28.61], [1.56, 4.73, 26.3], [-1.48, 2.73, 26.57], [3.88, 5.65, 25.61]], "largest_force_eV_per_A": 0.03}, "notes_on_the_results": {"warnings": ["ZrO₂'s bare levels, and so the dipole, are those of its partly filled plane, and may be far from a real surface's. So may the line-up, where the crystals hardly bond.", "Alone, the slab of Sr₃SiO has states deep in its gap, as a face that isn't fully reconstructed does. Its bare levels, the dipole and the work may therefore be far from a real surface's, and so may the line-up where the crystals hardly bond.", "In r²SCAN's narrower gaps the two crystals' bands overlap, so charge that passes between them may make the offsets too small.", "The joined cell has rearranged, moving an atom of O in ZrO₂ by 2.2 Å, and another search could end elsewhere."]}, "run_times": ["structure search with the learned potential PET-MAD and D3 (134 atoms): 364 s on 16 vCPUs (AMD EPYC).", "r²SCAN+rVV10 potentials and edges of a bulk crystal in our DFT code, 2 runs (12 to 20 atoms): 8 s each on 16 vCPUs (AMD EPYC, Intel Xeon).", "HSE06 band edges of a bulk crystal in our DFT code (12 atoms): 8 s on 16 vCPUs (AMD EPYC).", "HSE06 band edges of a bulk crystal in our DFT code (20 atoms): 11 s on 60 vCPUs (AMD EPYC).", "r²SCAN+rVV10 relaxation of a slab in our DFT code, 3 runs (50 to 134 atoms): 27 to 241 s each on 16 vCPUs (AMD EPYC, Intel Xeon).", "r²SCAN+rVV10 single point of a slab in our DFT code, 3 runs (50 to 134 atoms): 177 to 186 s each on 16 vCPUs (AMD EPYC, Intel Xeon)."]}